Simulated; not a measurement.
{"formula": "Y3Rh2", "space_group": "R-3", "property": "orbital make-up of the electronic states", "method": {"name": "r²SCAN, with Löwdin's projections of the states", "program": "our DFT code", "known_error": "In our tests on 61 crystals, our DFT code and VASP agreed within 0.05 eV on a centre and 1 point on a share nine times in ten, but another choice of orbitals often changes a share by 10 to 60% of itself, and typically moves a centre by 0.1 eV, or by 0.3 for an early metal's d and 0.7 for a metal's p."}, "notes": ["Our DFT code projects the states on free atoms' orbitals, made orthogonal by Löwdin's method, and our own script averages over energy, so counts and shares are approximate.", "A shell's centre is the mean energy of the middle 80% of its filled states, over all its element's atoms, and its marks are the means around their 10% and 90% points. Its count includes its share of the bonds, so a formally empty shell has one too.", "Energies are from the Fermi level, and states are counted down to −12 eV, or −17 for Y 4d. A shell may have gaps between its marks, so its centre is a mean and needn't be a level. Weight in a distant band can pull a mark far out, and the centre too.", "Densities of states are of both spins, and are converged to about 5%, except beside narrow peaks and in dips. Those at the Fermi level are averaged over about 0.1 eV, so beside a steep edge they take in its tail.", "The rest of the states lies in shells that aren't named, such as most elements' outer s, or in no orbital, as between the atoms. Most metals' empty p shells aren't projected on, so their neighbours' counts and shares take in part of that weight.", "The d shell of Y is wide enough to take in part of the neighbours' states, so its weight in the filled states and at the Fermi level can be too high."], "values": {"filled_shells": {"Y 4d": {"electrons_per_atom": 1.9, "centre_eV": -2.2, "lower_mark_eV": -3.5, "upper_mark_eV": -0.4}, "Rh 4d": {"electrons_per_atom": 8.5, "centre_eV": -2.51, "lower_mark_eV": -3.4, "upper_mark_eV": -1.5}}, "states_at_the_fermi_level_per_eV_per_atom": 0.6, "mean_states_per_eV_per_atom_in_ranges_from_the_fermi_level": {"−1.5 to 0 eV": 0.55, "−0.3 to 0 eV": 0.5, "0 to 0.3 eV": 0.75, "0 to 1.5 eV": 1.01}, "shares_at_the_fermi_level_percent": {"Y 4d": 63, "Rh 4d": 17, "the rest": 21}, "states_at_the_fermi_level_per_eV_per_atom_of_its_element": {"Y 4d": 0.62, "Rh 4d": 0.25}}, "structure": {"cell": {"a": 8.589, "c": 16.455}, "sites": [["Y", "3a", 0, 0, 0], ["Y", "6c", 0, 0, 0.2029], ["Y", "18f", 0.0133, 0.2605, 0.5945], ["Rh", "18f", 0.0194, 0.6171, 0.5686]], "relaxed_in": "r²SCAN", "starting_structure": "a guess, made by putting other elements into another crystal's structure, and relaxing or resizing it with learned potentials"}, "ground_state": {"method": "r²SCAN", "program": "our DFT code", "energy_above_hull_meV_per_atom": 7, "magnetic_order": "none"}, "notes_on_the_results": {"notes": ["Within 1.5 eV of the Fermi level the density of states, per eV and atom and averaged over about 0.1 eV, is highest (1.50) at +1.45 eV. Within 1.5 eV of the Fermi level it is lowest (0.41) at −0.25 eV."]}, "run_times": {"this_property": ["Our DFT code, r²SCAN single point with density of states (15 atoms, 6×6×6 k-mesh, 10×10×10 k-mesh for the density of states): 1.8 min on 16 vCPUs (Intel Xeon)."]}}